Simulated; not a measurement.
{"material": "amorphous Si₈₀Sc₂₀ oxynitride with 22% N", "family": "silicate, aluminate and oxynitride glasses", "design": {"Al": 0, "Mg": 0, "Sr": 0, "La": 0, "Y": 0, "Sc": 20, "Ta": 0, "Ti": 0, "nitrogen": 22}, "nominal_atomic_percent": {"Si": 29.5, "Sc": 7.38, "O": 49.24, "N": 13.89}, "method": "One small cell of this glass, which a learned potential quenched from the melt. r²SCAN in the DFT code relaxed the atoms without spin, in a cell whose volume the potential had set, and HSE06 was run on the result. A gap lies between a cell's highest filled and lowest empty levels at Γ, so tail and defect states count. The formation energy is from the elements' crystals and O₂ and N₂ molecules, with no correction. The quench is many orders of magnitude faster than any real melt's, and the glass has no hydrogen or pores, so a deposited film may be denser or lighter. This composition may crystallise, unmix or lose nitrogen when it is really melted.", "check_against_measurements": "None of these values has been checked against measurements.", "atoms_in_the_cell": {"N": 11, "O": 39, "Sc": 5, "Si": 24}, "shows_crystalline_order": false, "formation_energy_ev_per_atom": -2.533, "r2scan_gap_ev": 3.584, "hse06_gap_ev": 4.698, "relaxation": {"converged": true, "steps": 8, "energy_change_ev": -0.114, "largest_force_left_ev_per_angstrom": 0.037}, "structure_from_the_learned_potential": {"cubic_cell_side_angstrom": 10.191, "positions_angstrom": {"N": [[4.407, 6.404, 7.121], [0.004, 5.302, 2.454], [4.753, 1.93, 8.708], [2.633, 7.797, 9.116], [3.686, 8.662, 6.517], [2.579, 1.119, 6.669], [8.305, 3.273, 9.971], [5.799, 4.467, 8.636], [6.982, 0.647, 9.594], [3.196, 4.807, 2.521], [0.106, 10.062, 7.724]], "O": [[4.062, 3.572, 6.662], [5.814, 4.617, 3.262], [6.501, 0.315, 3.719], [5.947, 7.806, 5.265], [8.34, 5.085, 4.359], [9.505, 0.96, 0.809], [8.385, 5.048, 7.956], [7.488, 0.209, 6.973], [0.524, 6.838, 0.146], [7.344, 1.944, 1.849], [1.197, 3.722, 0.838], [4.775, 10.049, 1.001], [7.872, 7.047, 2.78], [10.158, 9.593, 2.836], [9.94, 1.731, 6.254], [5.223, 8.75, 8.832], [4.913, 2.296, 3.022], [1.093, 9.192, 0.46], [5.335, 1.125, 6.567], [2.704, 7.431, 1.833], [10.124, 6.888, 7.331], [4.987, 3.544, 0.865], [1.247, 2.254, 8.677], [5.246, 6.735, 1.957], [9.038, 9.589, 5.214], [3.869, 10.177, 4.429], [7.567, 5.907, 0.578], [0.57, 4.732, 8.794], [9.991, 7.342, 4.251], [0.196, 4.472, 6.198], [1.911, 0.929, 1.928], [3.736, 6.876, 4.243], [7.315, 2.604, 7.594], [6.195, 4.801, 5.883], [1.161, 3.21, 3.581], [6.828, 8.446, 0.759], [7.285, 2.802, 4.329], [3.141, 4.022, 9.306], [1.43, 9.348, 5.052]], "Sc": [[9.829, 3.363, 4.783], [6.007, 9.735, 5.418], [9.397, 5.118, 0.432], [0.572, 8.231, 8.528], [3.735, 0.529, 2.477]], "Si": [[6.836, 7.002, 1.499], [6.847, 4.399, 4.49], [8.068, 1.699, 0.395], [6.434, 1.285, 8.026], [2.848, 9.881, 5.664], [0.553, 0.156, 1.507], [1.884, 7.701, 0.453], [1.013, 1.281, 7.398], [4.64, 3.854, 2.396], [9.927, 5.315, 7.465], [3.775, 6.481, 2.652], [5.915, 9.536, 10.153], [9.151, 6.24, 3.395], [0.041, 8.94, 4.304], [4.458, 7.335, 5.652], [1.418, 4.306, 2.414], [7.46, 3.874, 8.632], [6.556, 1.795, 3.207], [5.094, 4.839, 7.103], [4.035, 1.99, 7.144], [3.969, 7.893, 8.105], [4.685, 3.458, 9.474], [9.086, 0.249, 6.596], [1.594, 3.641, 9.442]]}}, "structure_relaxed_by_dft": {"cubic_cell_side_angstrom": 10.191, "positions_angstrom": {"N": [[4.407, 6.403, 7.101], [10.177, 5.329, 2.453], [4.749, 1.951, 8.74], [2.627, 7.76, 9.114], [3.66, 8.65, 6.523], [2.579, 1.11, 6.673], [8.3, 3.253, 9.952], [5.803, 4.485, 8.634], [6.969, 0.632, 9.594], [3.187, 4.8, 2.515], [0.11, 10.055, 7.747]], "O": [[4.069, 3.556, 6.667], [5.841, 4.644, 3.246], [6.522, 0.332, 3.748], [5.894, 7.82, 5.2], [8.355, 5.104, 4.389], [9.535, 0.966, 0.776], [8.392, 4.998, 7.896], [7.498, 0.2, 6.975], [0.495, 6.867, 0.113], [7.368, 1.904, 1.847], [1.174, 3.74, 0.836], [4.776, 10.021, 1.021], [7.849, 7.067, 2.816], [10.151, 9.611, 2.825], [9.944, 1.742, 6.272], [5.206, 8.737, 8.841], [4.937, 2.316, 3.029], [1.11, 9.195, 0.466], [5.308, 1.062, 6.633], [2.669, 7.409, 1.833], [10.114, 6.862, 7.314], [5.033, 3.574, 0.876], [1.278, 2.265, 8.676], [5.225, 6.747, 1.955], [9.06, 9.622, 5.212], [3.885, 10.16, 4.425], [7.574, 5.891, 0.62], [0.58, 4.736, 8.782], [9.998, 7.367, 4.253], [0.251, 4.47, 6.172], [1.921, 0.931, 1.932], [3.686, 6.857, 4.239], [7.279, 2.594, 7.585], [6.178, 4.801, 5.865], [1.127, 3.207, 3.559], [6.838, 8.427, 0.751], [7.319, 2.829, 4.315], [3.148, 4.053, 9.33], [1.447, 9.355, 5.022]], "Sc": [[9.832, 3.341, 4.8], [6.018, 9.727, 5.422], [9.396, 5.155, 0.447], [0.589, 8.176, 8.516], [3.748, 0.539, 2.478]], "Si": [[6.832, 6.999, 1.517], [6.86, 4.422, 4.486], [8.076, 1.68, 0.371], [6.408, 1.279, 8.029], [2.855, 9.878, 5.656], [0.564, 0.16, 1.495], [1.872, 7.703, 0.444], [1.017, 1.27, 7.417], [4.657, 3.87, 2.404], [9.934, 5.285, 7.45], [3.756, 6.485, 2.648], [5.908, 9.516, 10.162], [9.143, 6.272, 3.412], [0.048, 8.967, 4.296], [4.423, 7.333, 5.633], [1.395, 4.32, 2.412], [7.459, 3.86, 8.619], [6.583, 1.802, 3.21], [5.086, 4.836, 7.103], [4.024, 1.985, 7.185], [3.959, 7.881, 8.102], [4.689, 3.484, 9.49], [9.094, 0.25, 6.615], [1.595, 3.657, 9.444]]}}, "run_times": ["a learned potential's quench at 7 K/ps in LAMMPS, 4 melts to a run, 4 runs (399 to 401 atoms): 3,797 to 4,930 s each on 4 vCPUs (AMD EPYC).", "a learned potential's quench of 6 small cells in LAMMPS (84 atoms): 305 s on 4 vCPUs (AMD EPYC).", "r²SCAN relaxation, 6 runs (76 to 84 atoms): 24 to 64 s each on 16 vCPUs (AMD EPYC, Intel Xeon).", "r²SCAN single point, 6 runs (76 to 84 atoms): 6 to 14 s each on 16 vCPUs (AMD EPYC, Intel Xeon).", "HSE06 single point, 6 runs (76 to 84 atoms): 14 to 35 s each on 16 vCPUs (AMD EPYC, Intel Xeon)."]}